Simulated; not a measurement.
{"formula": "Y3AsO7", "space_group": "Cmcm", "property": "Bader charges", "method": {"name": "r²SCAN, with Bader's analysis of the density", "program": "our DFT code", "known_error": "In our tests on over 100 crystals, our DFT code's and VASP's mean charges of an element differed by 0.01 e in the median, and by about 0.3 e at most, in perchlorates, where our DFT code's match a calculation with all the electrons."}, "notes": ["Sites are numbered by element in the order of the structure's list, and are given only where an element's atoms differ by 0.05 e or more.", "A Bader charge is not an oxidation state: in a salt it's usually smaller, and in an alloy it also counts how the atoms share the space.", "Our own script averages the atoms' charges, and gives any maximum of the density on a bond between two like atoms of a non-metal or metalloid to those atoms.", "The remaining notes are on the crystal's structure and ground state.", "The gap in r²SCAN is typically 20 to 30% too narrow, by our tests."], "values": {"mean_charges_e": {"Y": 2.25, "As": 2.85, "O": -1.37}, "charges_of_unlike_sites_e": {"O1": -1.45, "O2": -1.3, "O3": -1.46, "O4": -1.35}, "mean_basin_volumes_Å3": {"Y": 12.2, "As": 6.2, "O": 13.4}}, "structure": {"cell": {"a": 7.271, "b": 10.278, "c": 7.287}, "sites": [["Y", "4a", 0, 0, 0], ["Y", "8g", 0.2334, 0.2683, 0.25], ["As", "4b", 0, 0.5, 0], ["O", "4c", 0, 0.1363, 0.25], ["O", "4c", 0, 0.4428, 0.25], ["O", "4c", 0, 0.8704, 0.25], ["O", "16h", 0.183, 0.3795, 0.5289]], "relaxed_in": "r²SCAN", "starting_structure": "a guess, made by putting other elements into another crystal's structure, and relaxing or resizing it with learned potentials"}, "ground_state": {"method": "r²SCAN", "program": "our DFT code", "energy_above_hull_meV_per_atom": 33, "magnetic_order": "none"}, "run_times": {"this_property": ["Our DFT code, r²SCAN single point with Bader charges (22 atoms, 144 k-points): 29 s on 4 vCPUs (AMD EPYC)."]}}